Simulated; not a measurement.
{"reaction": "Ir(acac)(cod) + CH3 → Ir(cyclo[CH2CH2CHCHCH2CHCHCH])(acac) + CH4", "what": "Abstraction in the gas: CH3 takes H from C.", "abbreviations": {"acac": "acetylacetonate, C5H7O2", "cod": "1,5-cyclooctadiene, C8H12"}, "about": "One reaction of two uncharged molecules in the gas. The first is a precursor for atomic layer or chemical vapour deposition, a fragment of one or the product of its earlier exchanges, and the other a co-reactant, etchant, by-product or radical that it may meet. Such reactions run where doses overlap, and are only analogues of those on a surface. The reaction was listed by rule, so the same pair may react faster in another way, and its molecules may never have been made. Each is taken as a monomer, though some, such as BH3 and many of Al's, dimerise. Formulas show which atoms are joined, and no multiple bonds.", "method": {"program": "PySCF 2.15.1, in Gaussian basis sets with density fitting. Elements beyond Kr have scalar-relativistic core potentials, and lighter ones no relativity.", "search": "The learned potential OrbMol-v2 searched each molecule's shapes, conformers and spins. It sought the path from random guesses with the bonds half made, and by drawing the free molecules together, and followed each saddle down on both sides. Isomers of one complex are taken to interconvert freely.", "structures": "The lowest few forms of each molecule and the lowest path's saddles were relaxed in ωB97X-D3(BJ), in def2-TZVP with def2-SVP on C and H. So were that path's intermediates, and the reactants' complex and the deepest one where the potential binds them by over 34 kJ/mol, in one whole spin. That functional also gave the harmonic vibrations (by finite differences), the dipoles, the Mayer bond orders and the Hirshfeld charges, whose free atoms are spherical, spin-restricted Hartree–Fock ones.", "energies": "Single points on those structures in def2-TZVPD, with no counterpoise correction. ωB97M-V is the main method, and each molecule has the spin that is lowest in it. Open shells are unrestricted, and so is a singlet saddle, pair's complex or molecule with a partly filled d shell, where ωB97X-D3(BJ) finds that lower. Those states were tested for stability only in that functional, from which the others start. The d⁰ molecules of Cr, Ru and Os were tested too, unless a doubt says otherwise, but are taken as open shells only where all four functionals prefer that by 8 kJ/mol or more, since exact exchange favours it. Other singlet molecules are restricted and untested. r²SCAN has no exact exchange, and usually puts barriers too low. Spin–orbit coupling is left out, but for the levels of free O, OH and halogen atoms, which are from separate first-order PBE0 runs in our DFT code.", "thermal_terms": "Ideal gases at 1 bar, of rigid rotors with unscaled harmonic vibrations, each in one conformer. The entropy of modes under about 100 cm⁻¹ is damped by Grimme's formula. All the methods share these terms.", "rates": "Transition-state theory from the free reactants over each saddle, with Eckart's tunnelling. That is in series with their meeting, as hard spheres 5 Å across, and with the products' parting, by detailed balance with such a meeting (or for a single product, with its falling apart at kT/h). They're forward rates, in the limit of high pressure, with any complex in a steady state. An error of 10 kJ/mol changes one eightfold at 300 °C. The shared entropies' error can be tenfold too, and isn't in the spread."}, "known_errors": ["Against measurements on small molecules, ωB97M-V missed three of our five marks. Its reaction enthalpies are off by 7 kJ/mol on average (8%) in 27 cases with no transition metal, which passed, and by 20 (24%) in 14 with one, which missed. Its 16 rates of abstraction are off threefold on average, which passed. Its 12 other rates are off twentyfold, and their changes between like cases by 106%, which missed. The worst are its only two of transition metals: Ti(NMe2)4 with NH3 is ten million times too slow, for no known reason, and Fe(CO)4 with H2, which changes spin, 20,000 times too fast. Its 20 activation energies are off by 7 kJ/mol (42%), which missed. In that order CCSD(T), which lacks that Ti case, is off by 6%, 16%, elevenfold, eightfold and 21%. Four more cases have no calculated rate. Nearly all the rates are of silanes and germanes, and none is of Mo, W, Ru, Rh or Ir, nor of an exchange between centres, a silylation, an addition to an oxo or a transfer of O.", "In 47 random cases with a rate, most of them small, a separate search from other random starts gave one over ten times higher in 1 (2%), by 300,000 times, and over ten times lower in 2.", "DFT refines only the potential's lowest saddle for a stage, unless that fails. "], "molecules": {"Ir(acac)(cod)": {"spin": "singlet", "reacting_bonds": ["C–H 1.10 Å, order 0.94"], "charges_e": ["Ir +0.20", "C -0.07"], "dipole_D": 1.87, "symmetry_number": 2}, "CH3": {"spin": "doublet", "dipole_D": 0.0, "symmetry_number": 6}, "Ir(cyclo[CH2CH2CHCHCH2CHCHCH])(acac)": {"spin": "doublet", "charges_e": ["Ir +0.20"], "dipole_D": 1.95, "symmetry_number": 1}, "CH4": {"spin": "singlet", "reacting_bonds": ["C–H 1.10 Å, order 1.00"], "dipole_D": 0.0, "symmetry_number": 12}}, "reaction_enthalpy_at_298_K_kJ_mol": {"ωB97M-V": -57.0, "PW6B95-D3(BJ)": -66.2, "PBE0-D3(BJ)": -59.4, "r²SCAN-D4": -60.6, "range": "9.2 kJ/mol, 15% of their mean size", "signs": "agree"}, "of_which_zero_point_kJ_mol": 2.3, "reaction_entropy_at_298_K_J_mol_K": 6.6, "ωB97M-V_reaction_free_energy_at_1_bar_kJ_mol": {"100 °C": -59.4, "200 °C": -60.0, "300 °C": -60.5, "400 °C": -61.0}, "paths": [{"whole_spin": "doublet", "tries": 208, "path": "The lowest found. A lower one may exist.", "stages": [{"saddle_between": "the reactants' complex and the products' complex, by descents on the potential, whose saddle is like this one", "imaginary_mode_cm-1": "1597i", "enthalpy_over_the_free_reactants_at_298_K_kJ_mol": {"ωB97M-V": 36.0, "PW6B95-D3(BJ)": 24.1, "PBE0-D3(BJ)": 19.5, "r²SCAN-D4": 17.4, "range": "18.6 kJ/mol, 77% of their mean size", "signs": "agree"}, "of_which_zero_point_kJ_mol": -3.4, "entropy_at_298_K_J_mol_K": -130.7, "parting": ["C–H 1.28 Å, order 0.55"], "forming": ["C–H 1.43 Å, order 0.49"], "charge_on_the_first_reactants_atoms_e": 0.03, "spin_on_them": 0.46, "structure_Å": "Ir 0.00 0.00 0.00; C -4.26 0.61 0.56; H -4.20 1.59 1.06; H -5.12 0.61 -0.12; H -4.40 -0.14 1.35; C -2.96 0.34 -0.15; O -1.93 0.34 0.61; C -2.96 0.13 -1.54; H -3.93 0.17 -2.04; C -1.84 -0.14 -2.34; C -2.02 -0.34 -3.83; H -1.42 0.40 -4.37; H -1.64 -1.34 -4.10; H -3.07 -0.26 -4.14; O -0.63 -0.23 -1.95; C 0.47 -0.54 1.96; H -0.46 -0.77 2.49; C 0.76 0.84 1.76; H 0.02 1.55 2.16; C 2.17 1.40 1.61; H 2.22 2.41 2.05; H 2.88 0.79 2.19; C 2.58 1.46 0.13; H 3.84 1.27 0.06; H 2.46 2.47 -0.29; C 1.91 0.44 -0.73; H 1.83 0.71 -1.79; C 1.82 -0.95 -0.42; H 1.68 -1.63 -1.27; C 2.49 -1.56 0.81; H 3.37 -0.96 1.09; H 2.87 -2.56 0.57; C 1.51 -1.65 1.99; H 0.96 -2.60 1.94; H 2.04 -1.65 2.96; C 5.24 0.99 0.03; H 5.53 0.86 1.08; H 5.69 1.87 -0.45; H 5.30 0.07 -0.57"}], "lowest_complexes_found": [{"what": "the reactants' complex", "enthalpy_over_the_free_reactants_at_298_K_kJ_mol": {"ωB97M-V": -75.9, "PW6B95-D3(BJ)": -68.6, "PBE0-D3(BJ)": -72.1, "r²SCAN-D4": -70.8, "range": "7.3 kJ/mol, 10% of their mean size", "signs": "agree"}, "entropy_at_298_K_J_mol_K": -148.3, "parting": ["C–H 1.10 Å, order 0.94"], "forming": ["C–H 2.96 Å, order 0.00"], "other_bonds_between_the_two": ["Ir–C 2.15 Å, order 0.91"], "charge_on_the_first_reactants_atoms_e": 0.15, "spin_on_them": 0.79}]}], "rates": {"°C": [100, 200, 300, 400], "log10_rate_constant_cm3_per_molecule_and_s": {"ωB97M-V": [-17.6, -16.7, -16.1, -15.6], "PW6B95-D3(BJ)": [-16.0, -15.5, -15.0, -14.7], "PBE0-D3(BJ)": [-15.4, -15.0, -14.6, -14.4], "r²SCAN-D4": [-15.1, -14.8, -14.5, -14.2], "range": [2.5, 1.9, 1.6, 1.4]}, "ωB97M-V_log10_chance_per_collision": [-8.3, -7.6, -7.0, -6.5], "ωB97M-V_limited_at_300_°C_by": "a saddle", "ωB97M-V_tunnelling_factor_at_the_highest_saddle": [6.2, 2.9, 2.1, 1.7]}, "run_times": ["search over shapes, conformers and spins, with the learned potential OrbMol-v2, 2 runs (34 to 35 atoms): 185 to 187 s each on 16 vCPUs (AMD EPYC).", "ωB97X-D3(BJ) relaxations and vibrations, and single points in four functionals, in PySCF, 2 runs (34 to 35 atoms): 6,619 to 8,358 s each on 16 vCPUs (AMD EPYC).", "search over shapes, conformers and spins, with the learned potential OrbMol-v2, 2 runs (4 to 5 atoms): 9 to 13 s each on 4 vCPUs (AMD EPYC, Intel Xeon).", "ωB97X-D3(BJ) relaxations and vibrations, and single points in four functionals, in PySCF, 2 runs (4 to 5 atoms): 15 to 17 s each on 4 vCPUs (AMD EPYC).", "search for a reaction's path, with the learned potential OrbMol-v2, 2 runs (39 atoms): 1,639 to 1,992 s each on 16 vCPUs (AMD EPYC).", "ωB97X-D3(BJ) saddle search and vibrations, and single points in four functionals, in PySCF (39 atoms): 21,521 s on 16 vCPUs (AMD EPYC).", "ωB97X-D3(BJ) relaxation of a complex, its vibrations, and single points in four functionals, in PySCF (39 atoms): 14,728 s on 16 vCPUs (AMD EPYC)."]}